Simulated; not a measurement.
{"formula": "La3Mn2C6", "space_group": "P6_3/m", "property": "Bader charges", "method": {"name": "r²SCAN, with Bader's analysis of the density", "program": "our DFT code", "known_error": "In our tests on over 100 crystals, our DFT code's and VASP's mean charges of an element differed by 0.01 e in the median, and by about 0.3 e at most, in perchlorates, where our DFT code's match a calculation with all the electrons."}, "notes": ["Sites are numbered by element in the order of the structure's list, and are given only where an element's atoms differ by 0.05 e or more.", "A Bader charge is not an oxidation state: in a salt it's usually smaller, and in an alloy it also counts how the atoms share the space.", "Our own script averages the atoms' charges, and gives any maximum of the density on a bond between two like atoms of a non-metal or metalloid to those atoms.", "Electrons between the atoms, as in an electride, count as an atom's unless the density has a maximum there.", "The remaining notes are on the crystal's structure and ground state.", "r²SCAN can give a metal moments that are too large, or that the real one lacks, and can choose the wrong order."], "caution": "The crystal's structure or ground state is in some doubt; see the notes after the results.", "structure": {"cell": {"a": 8.446, "c": 5.372}, "sites": [["La", "6h", 0.3912, 0.0735, 0.25], ["Mn", "2b", 0, 0, 0], ["Mn", "2c", "1/3", "2/3", 0.25], ["C", "6h", 0.0377, 0.7886, 0.25], ["C", "6h", 0.1523, 0.7208, 0.25]], "relaxed_in": "r²SCAN", "starting_structure": "a guess, made by putting other elements into another crystal's structure, and relaxing or resizing it with learned potentials"}, "values": {"mean_charges_e": {"La": 1.65, "Mn": 0.7, "C": -1.06}, "charges_of_unlike_sites_e": {"Mn1": 1.11, "Mn2": 0.29, "C1": -1.03, "C2": -1.09}, "mean_basin_volumes_Å3": {"La": 21.1, "Mn": 13.4, "C": 12.6}}, "ground_state": {"method": "r²SCAN", "program": "our DFT code", "energy_above_hull_meV_per_atom": 27, "magnetic_order": "antiferromagnetic"}, "notes_on_the_results": {"notes": ["The remaining notes are on the crystal's structure and ground state.", "In its magnetic order, a distortion strains the crystal by up to 0.5% and shifts atoms by up to 0.06 Å, which is averaged out in the structure that is given."]}, "run_times": {"this_property": ["Our DFT code, r²SCAN single point with Bader charges (44 atoms, 60 k-points, spin-polarised): 50 s on 16 vCPUs (AMD EPYC)."]}}